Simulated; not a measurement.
{"formula": "Ag2MnSnTe4", "space_group": "Pmn2_1", "property": "altermagnetism and spin splitting", "method": {"name": "r²SCAN+rVV10", "program": "dft", "known_error": "Its classing of a given order agreed with a second analysis for all 137 antiferromagnets in our tests, so it is as sure as the calculated order and structure."}, "notes": ["In the calculated order, spins are opposed in half of the Mn–Mn pairs at 6.30 Å and in all at 7.43 Å. The real crystal's pattern can be another.", "The values leave out spin–orbit coupling.", "The remaining notes are on the crystal's structure and ground state.", "Without a U, the gap in r²SCAN+rVV10 of a compound with moments on an open d shell can be several times too narrow.", "With spin–orbit coupling a gap in r²SCAN+rVV10 is usually too narrow, so it needn't be nearer the real one than the gap without.", "r²SCAN+rVV10 can choose the wrong magnetic order, or give one to a crystal that really has none."], "caution": "The crystal's structure or ground state is in some doubt; see the notes after the results.", "structure": {"cell": {"a": 8.891, "b": 7.829, "c": 7.433}, "sites": [["Ag", "4b", 0.2525, 0.1755, 0], ["Mn", "2a", 0, 0.6579, 0.0173], ["Sn", "2a", 0, 0.3374, 0.5131], ["Te", "2a", 0, 0.3332, 0.1393], ["Te", "2a", 0, 0.665, 0.6508], ["Te", "4b", 0.2535, 0.1602, 0.63]], "relaxed_in": "r²SCAN+rVV10", "starting_structure": "a guess, made by putting other elements into a known structure and scaling its cell"}, "values": {"is_altermagnet": false, "largest_spin_moment_within_a_sphere_μB": 4.33, "best_other_order_less_best_altermagnet_meV_per_magnetic_atom": -5.9}, "ground_state": {"method": "r²SCAN+rVV10", "program": "dft", "energy_above_hull_meV_per_atom": 42, "magnetic_order": "antiferromagnetic"}, "notes_on_the_results": {"notes": ["It isn't an altermagnet, since a translation takes one spin's atoms to the other's, which makes the two spins' bands the same at every k-point. Of the orders that were searched, the best altermagnet lies 5.9 meV per Mn higher. That compares the best order of each sort on the structure and k-points of the search's rougher runs, and so leaves out what each gains by relaxing.", "The remaining notes are on the crystal's structure and ground state.", "The ground state's band edges weren't searched for again with spin–orbit coupling, so its gap with that may be too wide."]}}